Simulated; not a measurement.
{"series": "Ru clusters on θ-TaN(0001), with a full layer of NH in the places of the next N", "what_changes": "the number of atoms", "about": "These values are gathered from the members' own records, and the series may have further members that aren't given here. A pair of members is compared in the methods that have both. The methods disagree on it if two put it in opposite orders, each by more than any stated margin, and it's otherwise too close to tell if one is within that margin. Signs are counted likewise. A percentage is null where the mean size is within the margin. Agreement between methods doesn't show that they're right.", "quantities": [{"quantity": "heaped less flat, for the whole cluster (positive if flat is lower), in eV", "methods_and_checks": ["Slab DFT in our DFT code, on the lowest flat and heaped clusters that a search with learned potentials and DFT found. Each semilocal method relaxed those, and any hybrid's or VASP's values are single points. A positive binding is a gain. One that breaks or much stretches a bond of the slab counts as reacted, and is used only where no other was found, or where most clusters react. A cluster is heaped if an atom sits on top of others, or stands over 1.2 Å above one and clearly further from the slab, so an upright one counts. Any other is called flat, and can be tilted, puckered or even three-dimensional. Either may be a saddle. This method missed our own marks against measurements. In r²SCAN+rVV10, dimers' binding on metals had a median error of 47% (0.09 eV; always guessing the measured median gives 34%), too strong in 6 of 14, with the right sign in 10 of 11 changes over 0.1 eV. Lone atoms' binding, nearly all on metals, had a median error of 26% (0.53 eV; always guessing the measured median gives 15%), too strong in 21 of 26, with the right sign in 48 of 62 changes over 0.1 eV. Whether the flat cluster of six is the lower gave the observed wetting in 50 of 59 pairs, and wrongly said 'wets' in 9 and 'does not wet' in 0, while guessing that metals alone are wetted gets 50. No nitride, silica or passivated face was among these. The search can miss a form's lowest cluster, and the slab, its mesh or a sheet's cell can be too small. A search of twice the effort from another seed, on 25 random pairs whose surface mostly stays intact, ended over 0.1 eV lower for 8 of 129 structures and as much higher for 1 (by at most 1.2 eV, or 11% of that one's binding against free atoms). It found 6 forms that the first hadn't, and missed 3. With a denser mesh (and a metal one layer thicker) or a wider sheet, the binding per atom of 12 clusters of four against free atoms moved by at most 0.09 eV (2%). Heaped less flat moved by at most 0.11 eV (10% of its mean size), but for one case whose new search missed the lowest heap, by 2.0 eV."], "members": [{"member": "2 atoms", "note": "Its flat form's atoms differ in height by 1.0 Å, so that form isn't a level layer. A reacted structure lies 2.5 eV lower in PBEsol. Its own record lists doubts.", "PBEsol": -0.46, "r²SCAN+rVV10": -0.33, "RPBE": -0.77}, {"member": "3 atoms", "note": "A reacted structure lies 3.0 eV lower in PBEsol. Its own record lists doubts.", "PBEsol": -2.09, "RPBE": -1.68}, {"member": "5 atoms", "note": "A reacted structure lies 1.3 eV lower in PBEsol. Its own record lists doubts.", "PBEsol": -5.25}], "agreement": {"margin": 0.05, "all methods": {"on_each_member's_sign": {"agree": 2, "disagree": 0}, "on_each_pair's_order": {"agree": 1, "disagree": 0}}, "RPBE against PBEsol": {"on_each_member's_sign": {"agree": 2, "disagree": 0}, "on_each_pair's_order": {"agree": 1, "disagree": 0}, "mean_difference": 0.05, "mean_absolute_difference_as_percent_of_the_mean_size": 28.2, "mean_absolute_difference_in_changes_between_members_as_percent_of_their_mean_size": 44.2}}}, {"quantity": "binding of the last atom, against a lone adatom, in eV", "methods_and_checks": ["Slab DFT in our DFT code, on the lowest flat and heaped clusters that a search with learned potentials and DFT found. Each semilocal method relaxed those, and any hybrid's or VASP's values are single points. A positive binding is a gain. One that breaks or much stretches a bond of the slab counts as reacted, and is used only where no other was found, or where most clusters react. A cluster is heaped if an atom sits on top of others, or stands over 1.2 Å above one and clearly further from the slab, so an upright one counts. Any other is called flat, and can be tilted, puckered or even three-dimensional. Either may be a saddle. This method missed our own marks against measurements. In r²SCAN+rVV10, dimers' binding on metals had a median error of 47% (0.09 eV; always guessing the measured median gives 34%), too strong in 6 of 14, with the right sign in 10 of 11 changes over 0.1 eV. Lone atoms' binding, nearly all on metals, had a median error of 26% (0.53 eV; always guessing the measured median gives 15%), too strong in 21 of 26, with the right sign in 48 of 62 changes over 0.1 eV. Whether the flat cluster of six is the lower gave the observed wetting in 50 of 59 pairs, and wrongly said 'wets' in 9 and 'does not wet' in 0, while guessing that metals alone are wetted gets 50. No nitride, silica or passivated face was among these. The search can miss a form's lowest cluster, and the slab, its mesh or a sheet's cell can be too small. A search of twice the effort from another seed, on 25 random pairs whose surface mostly stays intact, ended over 0.1 eV lower for 8 of 129 structures and as much higher for 1 (by at most 1.2 eV, or 11% of that one's binding against free atoms). It found 6 forms that the first hadn't, and missed 3. With a denser mesh (and a metal one layer thicker) or a wider sheet, the binding per atom of 12 clusters of four against free atoms moved by at most 0.09 eV (2%). Heaped less flat moved by at most 0.11 eV (10% of its mean size), but for one case whose new search missed the lowest heap, by 2.0 eV."], "members": [{"member": "2 atoms", "note": "Its flat form's atoms differ in height by 1.0 Å, so that form isn't a level layer. A reacted structure lies 2.5 eV lower in PBEsol. Its own record lists doubts.", "PBEsol": 0.34, "RPBE": 1.16}, {"member": "3 atoms", "note": "A reacted structure lies 3.0 eV lower in PBEsol. Its own record lists doubts.", "PBEsol": 1.99, "RPBE": 1.66}, {"member": "4 atoms", "note": "A reacted structure lies 2.7 eV lower in PBEsol. Its own record lists doubts.", "PBEsol": 1.19, "RPBE": 2.09}, {"member": "5 atoms", "note": "A reacted structure lies 1.3 eV lower in PBEsol. Its own record lists doubts.", "PBEsol": 2.61}, {"member": "6 atoms", "note": "A reacted structure lies 2.5 eV lower in PBEsol. Its own record lists doubts.", "PBEsol": 1.25}]}, {"quantity": "energy per atom over the bulk metal, in eV", "methods_and_checks": ["Slab DFT in our DFT code, on the lowest flat and heaped clusters that a search with learned potentials and DFT found. Each semilocal method relaxed those, and any hybrid's or VASP's values are single points. A positive binding is a gain. One that breaks or much stretches a bond of the slab counts as reacted, and is used only where no other was found, or where most clusters react. A cluster is heaped if an atom sits on top of others, or stands over 1.2 Å above one and clearly further from the slab, so an upright one counts. Any other is called flat, and can be tilted, puckered or even three-dimensional. Either may be a saddle. This method missed our own marks against measurements. In r²SCAN+rVV10, dimers' binding on metals had a median error of 47% (0.09 eV; always guessing the measured median gives 34%), too strong in 6 of 14, with the right sign in 10 of 11 changes over 0.1 eV. Lone atoms' binding, nearly all on metals, had a median error of 26% (0.53 eV; always guessing the measured median gives 15%), too strong in 21 of 26, with the right sign in 48 of 62 changes over 0.1 eV. Whether the flat cluster of six is the lower gave the observed wetting in 50 of 59 pairs, and wrongly said 'wets' in 9 and 'does not wet' in 0, while guessing that metals alone are wetted gets 50. No nitride, silica or passivated face was among these. The search can miss a form's lowest cluster, and the slab, its mesh or a sheet's cell can be too small. A search of twice the effort from another seed, on 25 random pairs whose surface mostly stays intact, ended over 0.1 eV lower for 8 of 129 structures and as much higher for 1 (by at most 1.2 eV, or 11% of that one's binding against free atoms). It found 6 forms that the first hadn't, and missed 3. With a denser mesh (and a metal one layer thicker) or a wider sheet, the binding per atom of 12 clusters of four against free atoms moved by at most 0.09 eV (2%). Heaped less flat moved by at most 0.11 eV (10% of its mean size), but for one case whose new search missed the lowest heap, by 2.0 eV."], "members": [{"member": "2 atoms", "note": "Its flat form's atoms differ in height by 1.0 Å, so that form isn't a level layer. A reacted structure lies 2.5 eV lower in PBEsol. Its own record lists doubts.", "PBEsol": 3.93, "r²SCAN+rVV10": 3.95, "RPBE": 3.58}, {"member": "3 atoms", "note": "A reacted structure lies 3.0 eV lower in PBEsol. Its own record lists doubts.", "PBEsol": 3.32, "RPBE": 3.22}, {"member": "4 atoms", "note": "A reacted structure lies 2.7 eV lower in PBEsol. Its own record lists doubts.", "PBEsol": 3.22, "r²SCAN+rVV10": 3.14, "RPBE": 2.94}, {"member": "5 atoms", "note": "A reacted structure lies 1.3 eV lower in PBEsol. Its own record lists doubts.", "PBEsol": 2.87}, {"member": "6 atoms", "note": "A reacted structure lies 2.5 eV lower in PBEsol. Its own record lists doubts.", "PBEsol": 2.87, "r²SCAN+rVV10": 2.83, "RPBE": 2.51}], "agreement": {"margin": 0.04, "all methods": {"on_each_member's_sign": {"agree": 4, "disagree": 0}, "on_each_pair's_order": {"agree": 6, "disagree": 0}}, "RPBE against PBEsol": {"on_each_member's_sign": {"agree": 4, "disagree": 0}, "on_each_pair's_order": {"agree": 6, "disagree": 0}, "mean_difference": -0.273, "mean_absolute_difference_as_percent_of_the_mean_size": 8.2, "mean_absolute_difference_in_changes_between_members_as_percent_of_their_mean_size": 25.9}, "r²SCAN+rVV10 against PBEsol": {"on_each_member's_sign": {"agree": 3, "disagree": 0}, "on_each_pair's_order": {"agree": 3, "disagree": 0}, "mean_difference": -0.0333, "mean_absolute_difference_as_percent_of_the_mean_size": 1.4, "mean_absolute_difference_in_changes_between_members_as_percent_of_their_mean_size": 9.4}}}]}